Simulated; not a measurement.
{"series": "Pairs of Ga on a site of Hf with a defect on a site of O in polar Hf0.5Zr0.5O2 with its cations ordered, at the charge +1", "what_changes": "the partner", "about": "These values are gathered from the members' own records, and the series may have further members that aren't given here. A pair of members is compared in the methods that have both. The methods disagree on it if two put it in opposite orders, each by more than any stated margin, and it's otherwise too close to tell if one is within that margin. Signs are counted likewise. A percentage is null where the mean size is within the margin. Agreement between methods doesn't show that they're right.", "quantities": [{"quantity": "the relaxation volume with the Fermi level tied to the conduction band's edge, in Å³", "methods_and_checks": ["Plane-wave PAW DFT, from supercells' stresses, with each method on its own lattice. Against measurements, and as a share of their mean size, HSE06 missed the volumes of 12 dopants in Si, Ge, GaAs and diamond by 20% on average, the pressure shifts of 16 levels in Si, Ge, GaAs and InP by 19%, and the traceless dipoles of 6 defects in Si and diamond by 26%, with every clear sign right. Most of those levels' shifts are largely the band's own. No other host was checked, and so no oxide or nitride."], "members": [{"member": "C on a site of O", "HSE06": 5.4, "DD-r²SCAN": 5.3, "r²SCAN": 5.6}, {"member": "N on a site of O", "HSE06": 5.3, "DD-r²SCAN": 5.3, "r²SCAN": 5.5}, {"member": "a vacancy of O", "HSE06": -1.4, "DD-r²SCAN": -1.2, "r²SCAN": -0.9}], "agreement": {"margin": 0.7, "all methods": {"on_each_member's_sign": {"agree": 3, "disagree": 0}, "on_each_pair's_order": {"agree": 2, "disagree": 0, "too_close_to_tell": 1}}, "DD-r²SCAN against HSE06": {"on_each_member's_sign": {"agree": 3, "disagree": 0}, "on_each_pair's_order": {"agree": 2, "disagree": 0, "too_close_to_tell": 1}, "mean_difference": 0.0333, "mean_absolute_difference_as_percent_of_the_mean_size": 2.5, "mean_absolute_difference_in_changes_between_members_as_percent_of_their_mean_size": 4.4}, "r²SCAN against HSE06": {"on_each_member's_sign": {"agree": 3, "disagree": 0}, "on_each_pair's_order": {"agree": 2, "disagree": 0, "too_close_to_tell": 1}, "mean_difference": 0.3, "mean_absolute_difference_as_percent_of_the_mean_size": 7.4, "mean_absolute_difference_in_changes_between_members_as_percent_of_their_mean_size": 4.4}}}]}